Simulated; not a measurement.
{"material": "R-3 CaPtF₆(01-12) on P2₁/c SrBiO₃(011)", "family": "junctions of semiconductors and insulators", "design": {"substrate": "SrBiO3", "film": "CaPtF6", "fit": 1}, "method": "One abrupt interface between two stoichiometric slabs in vacuum, at 0 K, with the film strained to the substrate. Indices are on the axes of each space group's standard setting. Each crystal was relaxed beforehand in r²SCAN+rVV10 in VASP. The learned potential PET-MAD ranked its faces and endings, and with D3 chose the arrangement, and but for magnetic metals and some other magnets set the film's thinning and inner displacements and each slab's far face, which DFT holds as they are. r²SCAN+rVV10 in our DFT code (PAW, 480 eV, dipole correction) relaxed up to 6 Å on each side of the interface, and the same atoms of each slab alone, for up to three pairs of endings. The values are those of the pair with the highest work of separation less the cost of its two cuts, which is the potential's less what the bare slabs gain in DFT. Band edges are those of the unstrained bulk crystals in HSE06, plus any spin–orbit shift from r²SCAN in VASP, lined up by the atoms' potentials in each slab's middle, and followed to the interface along any field there.", "check_against_measurements": {"summary": "The valence offsets were compared with published measurements on 103 pairs, whatever face was measured, and the conduction offsets on 40, many of them derived from measured gaps. They were 0.91 and 0.93 eV off (root mean square). Half of the valence offsets were within 0.38 eV, but 19 missed by over 1 eV, and the worst by 3.9 eV. Sorted afterwards, those with a face that is said to be made neutral by a partly filled plane, or with a warning of a field, did no better than predicting no change, and those with a gap of over 6 eV were about 1.2 eV off. The work and the dipole are unchecked. About a fifth of the library was added after this comparison: most of its magnets, ordered alloys and semimetals, every crystal of over 24 atoms, and those with Pr, Nd or a noble gas.", "properties": {"valence offset": {"bar": "missed, with a mean error in a change of 0.92 eV, against a bar of 0.35 and 1.76 for predicting no change", "least_change_taken_as_resolved": "0.95 eV"}, "conduction offset": {"bar": "missed, with a mean error in a change of 0.70 eV, against a bar of 0.35 and 1.42 for predicting no change", "least_change_taken_as_resolved": "0.95 eV"}}}, "known_limit": "Our DFT code often warns that a k-mesh, which is shifted off Γ, lacks the crystal's symmetry. For 107 bulk crystals with that warning, the HSE06 gaps were within 0.1 eV of VASP's. Its effect on the slabs is untested.", "warnings": ["Spin–orbit coupling may close or invert SrBiO₃'s gap, which these edges don't allow for, so they may be out by a few tenths of an eV.", "Nothing tests how far the two crystals would react in time, or whether this interface could be grown. Other faces, endings or oxygen contents can give very different values."], "caution": "Some of these results are doubtful; see the notes after them.", "substrate": {"formula": "SrBiO3", "space_group": "P2_1/c", "lattice_lengths_A": [5.937, 6.121, 10.35], "face": "(011)", "cells_in_the_ending": 1, "outer_planes_before_relaxing": "Bi, SrO at 0.9 Å, O₃ at 1.2 Å, SrO₂ at 1.6 Å (the cut goes through a plane of Bi₂, and leaves it partly filled, with Bi)", "on_the_relaxed_bare_face": "each element's outermost atom lies at a depth of 0.0 Å for Bi, 0.6 Å for O and 0.9 Å for Sr", "hse06_gap_eV": 1.09, "r2scan_rvv10_gap_without_spin_orbit_coupling_eV": 0.68, "spin_orbit_coupling_included": true, "bare_ionisation_energy_eV": 4.19, "bare_electron_affinity_eV": 3.1}, "film": {"formula": "CaPtF6", "space_group": "R-3", "lattice_lengths_A": [5.068, 5.068, 14.946], "face": "(01-12)", "cells_in_the_ending": 1, "outer_planes_before_relaxing": "F, F₂ at 1.1 Å, CaPt at 1.7 Å, F₂ at 2.4 Å", "on_the_relaxed_bare_face": "each element's outermost atom lies at a depth of 0.0 Å for F, 1.7 Å for Pt and 1.8 Å for Ca", "note": "The lattice lengths are the unstrained crystal's, and the bare levels the strained film's.", "hse06_gap_eV": 4.65, "r2scan_rvv10_gap_without_spin_orbit_coupling_eV": 3.16, "spin_orbit_coupling_included": true, "bare_ionisation_energy_eV": 9.39, "bare_electron_affinity_eV": 4.74}, "fit": "2 cells of CaPtF₆(01-12) on 1 of SrBiO₃(011), with [01-1-1] along [100], in 62.1 Å² and 180 atoms; the film is strained by +3.2% and +2.8% in the plane and −0.3% along its normal", "values": {"valence_offset_eV": -3.01, "conduction_offset_eV": 0.54, "work_of_separation_J_per_m2": 0.48, "shortest_distance_across_A": 2.63, "interface_dipole_eV": 2.18, "alignment": "straddling (type I), with the lower conduction edge in SrBiO₃ and the higher valence edge in SrBiO₃"}, "standard_errors": {}, "definitions": {"valence_offset_eV": "The film's valence edge less the substrate's.", "conduction_offset_eV": "The film's conduction edge less the substrate's.", "work_of_separation_J_per_m2": "The energy to part the interface into two relaxed slabs, with the film still strained.", "shortest_distance_across_A": "The shortest distance between an atom of the substrate and one of the film.", "interface_dipole_eV": "How far joining raises the film's levels against the substrate's, from where a common vacuum level puts them."}, "search": ["the learned potential PET-MAD, with D3's dispersion, relaxed 32 placings, and has a work of separation of 0.96 J/m² for this one", "SrBiO₃ ends, before relaxing and in one cell of its face, in Bi, SrO at 0.9 Å, O₃ at 1.2 Å, SrO₂ at 1.6 Å (the cut goes through a plane of Bi₂, and leaves it partly filled, with Bi)", "CaPtF₆ ends, before relaxing and in one cell of its face, in F, F₂ at 1.1 Å, CaPt at 1.7 Å, F₂ at 2.4 Å"], "other_endings": [], "bonding": "shortest distance across 2.63 Å (F–Sr, the film's atom first); contacts within 1.17 times their covalent radii and 0.7 Å of both atoms' shortest: F–Sr 6.4 per nm² at 2.63–2.82 Å", "structure": {"cell_A": [[5.937, 0.0, 0.0], [-0.0, 10.457, 0.0], [0.0, 0.0, 57.6]], "symbols": "Bi O Sr O O O Sr O O Bi Bi O O Sr O O O Sr O Bi Bi O Sr O O O Sr O O Bi Bi O O Sr O O O Sr O Bi Bi O Sr O O O Sr O O Bi Bi O O Sr O O O Sr O Bi Bi O Sr O O O Sr O O Bi Bi O O Sr O O O Sr O Bi Bi O Sr O O O Sr O O Bi Bi O O Sr O O O Sr O Bi F F F Ca Pt F F F F F F Ca Pt F F F F F F Ca Pt F F F F F F Ca Pt F F F F F F Ca Pt F F F F F F Ca Pt F F F F F F Ca Pt F F F F F F Ca Pt F F F F F F Ca Pt F F F F F F Ca Pt F F F", "substrate_atoms": 100, "positions_from_the_learned_potential_A": [[2.87, 5.61, 6.96], [4.18, 4.19, 7.67], [3.03, 1.82, 8.0], [3.54, 7.27, 7.97], [1.29, 9.56, 8.2], [4.26, 10.22, 8.2], [5.91, 7.58, 8.45], [0.68, 2.35, 8.2], [1.33, 5.38, 8.35], [2.96, 9.07, 9.23], [5.84, 3.9, 9.23], [4.31, 2.64, 9.97], [5.21, 5.64, 10.16], [5.9, 0.49, 9.95], [1.85, 7.75, 10.47], [4.66, 8.67, 10.48], [2.43, 0.22, 10.58], [2.8, 5.45, 10.73], [1.18, 3.47, 10.86], [3.0, 2.06, 11.73], [5.91, 7.31, 11.78], [4.83, 0.92, 12.49], [3.05, 9.22, 12.71], [3.58, 4.03, 12.81], [1.25, 5.85, 12.99], [4.08, 6.94, 13.06], [0.08, 3.62, 13.21], [0.62, 8.96, 13.22], [1.72, 1.33, 13.5], [2.97, 5.52, 14.2], [0.0, 0.29, 14.2], [4.22, 9.71, 14.89], [5.32, 2.08, 15.17], [5.86, 7.41, 15.18], [1.86, 4.09, 15.33], [4.69, 5.19, 15.4], [2.35, 7.01, 15.59], [2.89, 1.82, 15.69], [1.11, 10.12, 15.91], [2.97, 8.96, 16.68], [0.0, 3.73, 16.68], [4.83, 7.8, 17.45], [3.05, 5.63, 17.67], [3.58, 0.45, 17.77], [1.25, 2.27, 17.95], [4.08, 3.36, 18.02], [0.08, 0.04, 18.17], [0.62, 5.38, 18.18], [1.72, 8.2, 18.47], [2.97, 1.94, 19.16], [-0.0, 7.16, 19.16], [4.22, 6.13, 19.85], [5.32, 8.95, 20.13], [5.86, 3.83, 20.15], [1.86, 0.51, 20.3], [4.69, 1.61, 20.36], [2.35, 3.42, 20.55], [2.89, 8.7, 20.65], [1.11, 6.53, 20.87], [2.97, 5.37, 21.64], [0.0, 0.15, 21.64], [4.83, 4.21, 22.41], [3.05, 2.05, 22.63], [3.58, 7.32, 22.73], [1.25, 9.14, 22.92], [4.08, 10.24, 22.99], [0.08, 6.92, 23.14], [0.62, 1.8, 23.15], [1.72, 4.62, 23.43], [2.97, 8.81, 24.12], [-0.0, 3.58, 24.12], [4.22, 2.54, 24.82], [5.32, 5.37, 25.1], [5.86, 0.25, 25.11], [1.86, 7.39, 25.26], [4.69, 8.48, 25.33], [2.35, 10.3, 25.51], [2.89, 5.11, 25.61], [1.11, 2.95, 25.83], [2.91, 1.74, 26.68], [5.89, 7.03, 26.58], [5.06, 1.0, 27.29], [2.85, 8.7, 27.74], [3.39, 3.8, 27.7], [1.23, 5.63, 27.47], [4.13, 6.54, 27.63], [5.82, 3.51, 27.86], [0.41, 8.63, 27.87], [1.9, 0.8, 28.45], [2.83, 5.27, 29.06], [5.91, 0.14, 28.98], [4.24, 9.54, 29.49], [5.18, 1.96, 29.96], [5.66, 7.6, 30.41], [1.48, 3.83, 29.81], [4.74, 5.04, 30.09], [2.21, 6.96, 29.87], [2.97, 0.54, 30.89], [0.87, 9.82, 30.65], [5.82, 3.56, 31.16], [5.88, 8.36, 50.64], [0.75, 0.23, 49.46], [3.96, 10.04, 49.5], [2.61, 1.27, 48.79], [5.6, 9.16, 48.93], [1.32, 8.3, 48.36], [4.51, 7.65, 48.4], [5.29, 9.96, 47.15], [2.3, 0.39, 46.8], [3.04, 7.99, 45.72], [0.33, 7.32, 45.69], [4.95, 9.09, 45.09], [1.98, 1.25, 45.09], [3.64, 0.41, 44.49], [0.96, 10.18, 44.46], [1.64, 7.33, 43.37], [4.61, 8.25, 43.04], [5.28, 0.17, 41.95], [2.61, 9.93, 41.92], [1.3, 1.25, 41.32], [4.27, 9.1, 41.32], [5.92, 8.26, 40.72], [3.25, 7.56, 40.69], [3.92, 9.94, 39.6], [0.96, 0.4, 39.26], [1.63, 8.01, 38.17], [4.89, 7.32, 38.14], [3.56, 9.05, 37.59], [0.6, 1.27, 37.55], [2.15, 0.29, 36.77], [5.47, 10.22, 36.79], [0.32, 7.42, 35.84], [3.41, 7.64, 35.65], [4.58, 9.56, 34.09], [1.84, 9.07, 34.02], [0.45, 0.24, 34.59], [3.44, 8.02, 33.72], [5.08, 6.97, 33.27], [2.23, 6.51, 33.38], [3.55, 8.57, 31.85], [5.88, 3.14, 50.64], [0.75, 5.46, 49.46], [3.96, 4.82, 49.5], [2.61, 6.5, 48.79], [5.6, 3.93, 48.93], [1.32, 3.07, 48.36], [4.51, 2.42, 48.4], [5.29, 4.73, 47.15], [2.3, 5.62, 46.8], [3.04, 2.76, 45.72], [0.33, 2.09, 45.69], [4.95, 3.86, 45.09], [1.98, 6.48, 45.09], [3.64, 5.64, 44.49], [0.96, 4.95, 44.46], [1.64, 2.1, 43.37], [4.61, 3.02, 43.04], [5.28, 5.4, 41.95], [2.61, 4.71, 41.92], [1.3, 6.48, 41.32], [4.27, 3.87, 41.32], [5.92, 3.03, 40.72], [3.25, 2.33, 40.69], [3.92, 4.72, 39.6], [0.96, 5.63, 39.26], [1.63, 2.79, 38.17], [4.89, 2.09, 38.14], [3.56, 3.85, 37.62], [0.6, 6.5, 37.55], [2.14, 5.52, 36.77], [5.46, 5.01, 36.77], [0.33, 2.13, 35.81], [3.4, 2.54, 35.71], [4.55, 4.33, 34.03], [1.71, 3.83, 33.98], [0.48, 5.6, 34.57], [3.35, 2.8, 33.78], [4.95, 1.71, 33.42], [2.17, 1.26, 33.4], [3.27, 3.02, 31.84]], "relaxed_positions_A": [[2.87, 5.61, 6.96], [4.18, 4.19, 7.67], [3.03, 1.82, 8.0], [3.54, 7.27, 7.97], [1.29, 9.56, 8.2], [4.26, 10.22, 8.2], [5.91, 7.58, 8.45], [0.68, 2.35, 8.2], [1.33, 5.38, 8.35], [2.96, 9.07, 9.23], [5.84, 3.9, 9.23], [4.31, 2.64, 9.97], [5.21, 5.64, 10.16], [5.9, 0.49, 9.95], [1.85, 7.75, 10.47], [4.66, 8.67, 10.48], [2.43, 0.22, 10.58], [2.8, 5.45, 10.73], [1.18, 3.47, 10.86], [3.0, 2.06, 11.73], [5.91, 7.31, 11.78], [4.83, 0.92, 12.49], [3.05, 9.22, 12.71], [3.58, 4.03, 12.81], [1.25, 5.85, 12.99], [4.08, 6.94, 13.06], [0.08, 3.62, 13.21], [0.62, 8.96, 13.22], [1.72, 1.33, 13.5], [2.97, 5.52, 14.2], [0.0, 0.29, 14.2], [4.22, 9.71, 14.89], [5.32, 2.08, 15.17], [5.86, 7.41, 15.18], [1.86, 4.09, 15.33], [4.69, 5.19, 15.4], [2.35, 7.01, 15.59], [2.89, 1.82, 15.69], [1.11, 10.12, 15.91], [2.97, 8.96, 16.68], [0.0, 3.73, 16.68], [4.83, 7.8, 17.45], [3.05, 5.63, 17.67], [3.58, 0.45, 17.77], [1.25, 2.27, 17.95], [4.08, 3.36, 18.02], [0.08, 0.04, 18.17], [0.62, 5.38, 18.18], [1.72, 8.2, 18.47], [2.97, 1.94, 19.16], [0.0, 7.16, 19.16], [4.22, 6.13, 19.85], [5.32, 8.95, 20.13], [5.86, 3.83, 20.15], [1.86, 0.51, 20.3], [4.69, 1.61, 20.36], [2.35, 3.42, 20.55], [2.89, 8.7, 20.65], [1.11, 6.53, 20.87], [2.97, 5.37, 21.64], [0.0, 0.15, 21.64], [4.83, 4.21, 22.41], [3.05, 2.05, 22.63], [3.58, 7.32, 22.73], [1.25, 9.14, 22.92], [4.08, 10.24, 22.99], [0.08, 6.92, 23.14], [0.62, 1.8, 23.15], [1.72, 4.62, 23.43], [2.97, 8.81, 24.12], [0.0, 3.58, 24.12], [4.22, 2.54, 24.82], [5.32, 5.37, 25.1], [5.86, 0.25, 25.11], [1.86, 7.39, 25.26], [4.69, 8.48, 25.33], [2.35, 10.3, 25.51], [2.89, 5.11, 25.61], [1.11, 2.95, 25.83], [2.92, 1.75, 26.68], [5.9, 7.04, 26.59], [5.02, 0.97, 27.31], [2.86, 8.71, 27.72], [3.39, 3.77, 27.7], [1.26, 5.63, 27.51], [4.13, 6.53, 27.69], [5.83, 3.51, 27.86], [0.42, 8.65, 27.94], [1.86, 0.83, 28.43], [2.83, 5.27, 29.06], [5.9, 0.12, 29.0], [4.21, 9.55, 29.52], [5.18, 1.98, 29.98], [5.65, 7.57, 30.31], [1.49, 3.8, 29.83], [4.76, 5.02, 30.09], [2.21, 6.93, 29.96], [2.93, 0.63, 30.82], [0.85, 9.84, 30.69], [5.82, 3.56, 31.17], [5.99, 8.43, 50.61], [0.86, 0.3, 49.43], [4.06, 10.11, 49.47], [2.72, 1.34, 48.76], [5.71, 9.23, 48.9], [1.42, 8.37, 48.34], [4.61, 7.72, 48.37], [5.4, 10.03, 47.12], [2.41, 0.46, 46.77], [3.14, 8.06, 45.69], [0.43, 7.38, 45.66], [5.06, 9.16, 45.06], [2.09, 1.32, 45.06], [3.75, 0.48, 44.47], [1.07, 10.25, 44.43], [1.74, 7.4, 43.34], [4.72, 8.32, 43.01], [5.39, 0.24, 41.92], [2.71, 10.0, 41.89], [1.4, 1.32, 41.29], [4.37, 9.16, 41.29], [6.03, 8.32, 40.69], [3.35, 7.63, 40.66], [4.03, 10.01, 39.57], [1.07, 0.47, 39.24], [1.74, 8.08, 38.15], [5.0, 7.39, 38.11], [3.65, 9.08, 37.49], [0.7, 1.29, 37.5], [2.23, 0.27, 36.71], [5.52, 10.22, 36.7], [0.4, 7.4, 35.79], [3.48, 7.64, 35.67], [4.56, 9.56, 34.12], [1.85, 8.99, 34.07], [0.48, 0.25, 34.48], [3.47, 8.01, 33.74], [5.12, 7.02, 33.3], [2.31, 6.47, 33.42], [3.54, 8.55, 31.9], [5.99, 3.21, 50.61], [0.86, 5.53, 49.43], [4.06, 4.88, 49.47], [2.72, 6.57, 48.76], [5.71, 4.0, 48.9], [1.42, 3.14, 48.34], [4.61, 2.49, 48.37], [5.4, 4.8, 47.12], [2.41, 5.69, 46.77], [3.14, 2.83, 45.69], [0.43, 2.16, 45.66], [5.06, 3.93, 45.06], [2.09, 6.55, 45.06], [3.75, 5.71, 44.47], [1.07, 5.02, 44.43], [1.74, 2.17, 43.34], [4.72, 3.09, 43.01], [5.39, 5.47, 41.92], [2.71, 4.77, 41.89], [1.4, 6.55, 41.29], [4.37, 3.94, 41.29], [6.03, 3.1, 40.69], [3.35, 2.4, 40.66], [4.03, 4.78, 39.57], [1.07, 5.7, 39.24], [1.74, 2.86, 38.15], [5.0, 2.16, 38.11], [3.65, 3.87, 37.52], [0.69, 6.52, 37.51], [2.21, 5.5, 36.72], [5.51, 5.0, 36.71], [0.42, 2.11, 35.76], [3.46, 2.54, 35.7], [4.59, 4.38, 34.06], [1.72, 3.81, 33.99], [0.5, 5.54, 34.54], [3.38, 2.78, 33.76], [5.01, 1.68, 33.38], [2.18, 1.16, 33.31], [3.27, 3.03, 31.84]], "largest_force_eV_per_A": 0.062}, "notes_on_the_results": {"warnings": ["SrBiO₃'s bare levels, and so the dipole, are those of its partly filled plane, and may be far from a real surface's. So may the line-up, where the crystals hardly bond.", "The joined cell has next to no gap in r²SCAN, so the offsets depend on how the states there are filled.", "The joined cell has rearranged, moving an atom of F in CaPtF₆ by 1.9 Å, and another search could end elsewhere."]}, "run_times": ["structure search with the learned potential PET-MAD and D3 (180 atoms): 572 s on 16 vCPUs (AMD EPYC).", "r²SCAN+rVV10 potentials and edges of a bulk crystal in our DFT code, 2 runs (8 to 20 atoms): 9 to 10 s each on 16 vCPUs (AMD EPYC, Intel Xeon).", "HSE06 band edges of a bulk crystal in our DFT code (20 atoms): 9 s on 60 vCPUs (AMD EPYC).", "HSE06 band edges of a bulk crystal in our DFT code (8 atoms): 7 s on 16 vCPUs (AMD EPYC).", "r²SCAN+rVV10 relaxation of a slab in our DFT code, 4 runs (80 to 180 atoms): 98 to 3,727 s each on 16 vCPUs (AMD EPYC, Intel Xeon).", "r²SCAN+rVV10 single point of a slab in our DFT code, 3 runs (80 to 180 atoms): 31 to 443 s each on 16 vCPUs (AMD EPYC, Intel Xeon)."]}